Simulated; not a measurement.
{"material": "P4₂/mnm TaO₂(100) on Fm-3m MgO(100)", "family": "metals on semiconductors and insulators", "design": {"substrate": "MgO", "film": "TaO2", "fit": 1}, "method": "One abrupt interface between two stoichiometric slabs in vacuum, at 0 K, with the film strained to the substrate. Indices are on the axes of each space group's standard setting. Each crystal was relaxed beforehand in r²SCAN+rVV10 in VASP. The learned potential PET-MAD ranked its faces and endings, and with D3 chose the arrangement, and but for magnetic metals and some other magnets set the film's thinning and inner displacements and each slab's far face, which DFT holds as they are. r²SCAN+rVV10 in our DFT code (PAW, 480 eV, dipole correction) relaxed up to 6 Å on each side of the interface, and the same atoms of each slab alone, for up to three pairs of endings. The values are those of the pair with the highest work of separation less the cost of its two cuts, which is the potential's less what the bare slabs gain in DFT. Band edges are those of the unstrained bulk crystals in HSE06, plus any spin–orbit shift from r²SCAN in VASP, lined up by the atoms' potentials in each slab's middle, and followed to the interface along any field there.", "check_against_measurements": {"summary": "The barriers were compared with published measurements on 249 pairs, whatever face was measured and with a pair's two barriers related by its measured gap, and were 0.45 eV off for electrons and 0.53 for holes (root mean square), with the largest misses on wide gaps. Their differences between two substrates under one metal beat predicting none, though for electrons only narrowly without the gaps of over 5 eV, but those between two metals on one substrate didn't: they were 0.44 eV off against 0.38, though 70% of those measured at 0.2 eV or more had the right sign. The works were compared with those of 62 pairs, mostly from liquid drops on ceramics or glass and then raised by 28% (the median by which the solid metals' calculated surface energies exceed their liquids' measured surface tensions), and were 0.76 J/m² too high on average, most of all on nitrides, SiC and diamond, and their differences were worse than predicting none (1.04 against 0.54 J/m²). The dipole is unchecked. Where two metals' barriers were calculated to differ by 0.65 eV or more, the measured difference was typically a third of that, so a ranking of metals is the calculation's, and may not hold in real contacts. The 25 electron barriers that were calculated at 0.6 eV or less, with 1.5 eV or more for holes, were 0.5 eV too low on average. About a fifth of the library was added after this comparison: most of its magnets, ordered alloys and semimetals, every crystal of over 24 atoms, and those with Pr, Nd or a noble gas. Eleven electron barriers with those metals, seven of them Cr's, were then 0.77 eV off, or 0.43 without Cr on BN, which was 2.2 eV too low. Three more were stopped unfinished.", "properties": {"electron barrier": {"bar": "missed, with an error in a change of substrate of 0.63 eV, against a bar of 0.40 and 1.31 for predicting no change", "least_change_taken_as_resolved": "0.65 eV"}, "hole barrier": {"bar": "missed, with an error in a change of substrate of 0.80 eV, against a bar of 0.40 and 1.71 for predicting no change", "least_change_taken_as_resolved": "0.8 eV"}}, "failed": {"a barrier's change between two metals on one substrate": "an error of 0.44 eV, against a bar of 0.40 and 0.38 for predicting no change", "work of separation": "an error in a change of 1.04 J/m², against a bar of 0.45 and 0.54 for predicting no change"}}, "known_limit": "Against measurements of liquid metals on crystals with a gap, this method's works of separation did worse than predicting no change. They are those of ideal, clean faces, and can be many times the measured ones, above all on diamond, SiC and nitrides. Our DFT code often warns that a k-mesh, which is shifted off Γ, lacks the crystal's symmetry. For 107 bulk crystals with that warning, the HSE06 gaps were within 0.1 eV of VASP's. Its effect on the slabs is untested.", "warnings": ["Nothing tests how far the two crystals would react in time, or whether this interface could be grown. Other faces, endings or oxygen contents can give very different values."], "caution": "Some of these results are doubtful; see the notes after them.", "substrate": {"formula": "MgO", "space_group": "Fm-3m", "lattice_lengths_A": [4.185, 4.185, 4.185], "face": "(100)", "cells_in_the_ending": 1, "outer_planes_before_relaxing": "MgO, MgO at 2.1 Å", "on_the_relaxed_bare_face": "each element's outermost atom lies at a depth of 0.0 Å for O and 0.0 Å for Mg", "hse06_gap_eV": 6.69, "r2scan_rvv10_gap_without_spin_orbit_coupling_eV": 5.78, "spin_orbit_coupling_included": false, "bare_ionisation_energy_eV": 6.3, "bare_electron_affinity_eV": -0.39}, "film": {"formula": "TaO2", "space_group": "P4_2/mnm", "lattice_lengths_A": [4.948, 4.948, 2.853], "face": "(100)", "cells_in_the_ending": 1, "outer_planes_before_relaxing": "O, Ta at 1.1 Å, O at 2.1 Å, O at 2.5 Å", "on_the_relaxed_bare_face": "each element's outermost atom lies at a depth of 0.0 Å for O and 1.2 Å for Ta", "note": "The lattice lengths are the unstrained crystal's, and the bare levels the strained film's.", "bare_work_function_eV": 3.96}, "fit": "3 cells of TaO₂(100) on 5 of MgO(100), with [001] along [011], in 43.8 Å² and 135 atoms; the film is strained by +3.7% and −0.3% in the plane and −2.7% along its normal", "values": {"electron_barrier_eV": 2.9, "hole_barrier_eV": 3.79, "work_of_separation_J_per_m2": 1.43, "shortest_distance_across_A": 1.97, "interface_dipole_eV": 1.45}, "standard_errors": {}, "definitions": {"electron_barrier_eV": "The substrate's conduction edge less the Fermi level.", "hole_barrier_eV": "The Fermi level less the substrate's valence edge.", "work_of_separation_J_per_m2": "The energy to part the interface into two relaxed slabs, with the film still strained.", "shortest_distance_across_A": "The shortest distance between an atom of the substrate and one of the film.", "interface_dipole_eV": "How far joining raises the film's levels against the substrate's, from where a common vacuum level puts them."}, "search": ["the learned potential PET-MAD, with D3's dispersion, relaxed 32 placings, and has a work of separation of 0.98 J/m² for this one", "MgO ends, before relaxing and in one cell of its face, in MgO, MgO at 2.1 Å", "TaO₂ ends, before relaxing and in one cell of its face, in O, Ta at 1.1 Å, O at 2.1 Å, O at 2.5 Å"], "other_endings": [], "bonding": "shortest distance across 1.97 Å (Ta–O, the film's atom first); contacts within 1.17 times their covalent radii and 0.7 Å of both atoms' shortest: Ta–O 4.6 per nm² at 1.97–2.49 Å, O–Mg 9.1 per nm² at 1.99–2.22 Å", "structure": {"cell_A": [[2.959, 0.0, 0.0], [0.0, 14.795, 0.0], [0.0, 0.0, 44.8]], "symbols": "Mg O Mg O Mg O Mg O Mg O Mg O Mg O Mg O Mg O Mg O Mg O Mg O Mg O Mg O Mg O Mg O Mg O Mg O Mg O Mg O Mg O Mg O Mg O Mg O Mg O Mg O Mg O Mg O Mg O Mg O Mg O Mg O Mg O Mg O Mg O Mg O Mg O Mg O Mg O Mg O Mg O Mg O Mg O Mg O Mg O O Ta O O Ta O O Ta O O Ta O O Ta O O Ta O O Ta O O Ta O O Ta O O Ta O O Ta O O Ta O O Ta O O Ta O O Ta O", "substrate_atoms": 90, "positions_from_the_learned_potential_A": [[2.96, 14.8, 7.16], [1.48, 1.48, 7.15], [1.48, 1.48, 9.25], [2.96, 14.79, 9.27], [2.96, 2.96, 11.35], [1.48, 1.48, 11.36], [1.48, 1.48, 13.45], [0.0, 2.96, 13.45], [0.0, 0.0, 15.54], [1.48, 1.48, 15.54], [1.48, 1.48, 17.63], [2.96, 0.0, 17.63], [0.0, 14.79, 19.72], [1.48, 1.51, 19.73], [1.48, 1.46, 21.84], [0.0, 14.79, 21.77], [0.0, 14.74, 23.93], [1.48, 1.43, 23.84], [2.96, 2.96, 7.16], [1.48, 4.44, 7.15], [1.48, 4.44, 9.25], [2.96, 2.96, 9.27], [2.96, 5.92, 11.35], [1.48, 4.44, 11.36], [1.48, 4.44, 13.45], [2.96, 5.92, 13.45], [0.0, 2.96, 15.54], [1.48, 4.44, 15.54], [1.48, 4.44, 17.63], [2.96, 2.96, 17.63], [0.0, 2.96, 19.74], [1.48, 4.45, 19.75], [1.48, 4.44, 21.83], [0.0, 3.02, 21.9], [0.0, 2.77, 24.06], [1.48, 4.13, 24.67], [2.96, 5.92, 7.16], [1.48, 7.4, 7.15], [1.48, 7.4, 9.25], [2.96, 5.92, 9.27], [2.96, 8.88, 11.35], [1.48, 7.4, 11.36], [1.48, 7.4, 13.45], [0.0, 8.88, 13.45], [2.96, 5.92, 15.54], [1.48, 7.4, 15.54], [1.48, 7.4, 17.63], [2.96, 5.92, 17.63], [0.0, 5.92, 19.74], [1.48, 7.36, 19.75], [1.48, 7.41, 21.91], [0.0, 5.86, 22.01], [0.0, 6.15, 24.21], [1.48, 7.48, 23.96], [2.96, 8.88, 7.16], [1.48, 10.36, 7.15], [1.48, 10.36, 9.25], [2.96, 8.88, 9.27], [2.96, 11.84, 11.35], [1.48, 10.36, 11.36], [1.48, 10.36, 13.45], [0.0, 11.84, 13.45], [0.0, 8.88, 15.54], [1.48, 10.36, 15.54], [1.48, 10.36, 17.63], [2.96, 8.88, 17.63], [0.0, 8.87, 19.73], [1.48, 10.34, 19.68], [1.48, 10.37, 21.75], [0.0, 8.85, 21.77], [0.0, 9.03, 23.91], [1.48, 10.43, 23.71], [2.96, 11.84, 7.16], [1.48, 13.32, 7.15], [1.48, 13.32, 9.25], [2.96, 11.84, 9.27], [2.96, 14.8, 11.35], [1.48, 13.32, 11.36], [1.48, 13.32, 13.45], [0.0, 14.8, 13.45], [0.0, 11.84, 15.54], [1.48, 13.32, 15.54], [1.48, 13.32, 17.63], [2.96, 11.84, 17.63], [0.0, 11.85, 19.7], [1.48, 13.33, 19.68], [1.48, 13.31, 21.79], [0.0, 11.86, 21.71], [0.0, 11.82, 23.81], [1.48, 13.27, 23.88], [0.0, 4.07, 37.65], [1.48, 4.48, 36.46], [0.0, 0.76, 35.71], [1.48, 3.1, 35.15], [0.01, 2.01, 34.1], [1.49, 0.91, 33.13], [0.0, 3.42, 32.72], [1.49, 4.44, 31.69], [0.0, 0.62, 30.66], [1.48, 3.11, 30.19], [0.0, 2.04, 29.21], [1.48, 0.84, 28.31], [0.01, 3.32, 27.53], [1.49, 4.55, 26.69], [0.0, 0.07, 25.93], [0.0, 13.94, 37.65], [1.48, 14.34, 36.46], [0.0, 10.62, 35.71], [1.48, 12.96, 35.15], [0.01, 11.87, 34.1], [1.49, 10.77, 33.13], [0.0, 13.28, 32.72], [1.49, 14.31, 31.69], [0.0, 10.44, 30.68], [1.48, 12.92, 30.25], [0.0, 11.83, 29.27], [1.48, 10.66, 28.33], [0.0, 12.88, 27.52], [1.48, 14.2, 27.06], [0.0, 9.62, 25.86], [0.0, 9.01, 37.65], [1.48, 9.41, 36.46], [0.0, 5.69, 35.71], [1.48, 8.03, 35.15], [0.01, 6.94, 34.1], [1.49, 5.84, 33.13], [0.0, 8.35, 32.72], [1.49, 9.37, 31.69], [0.0, 5.5, 30.8], [1.48, 7.93, 30.28], [0.01, 6.78, 29.33], [1.48, 5.66, 28.4], [0.0, 8.06, 27.81], [1.48, 9.23, 27.1], [0.01, 5.78, 26.16]], "relaxed_positions_A": [[2.96, 14.8, 7.16], [1.48, 1.48, 7.15], [1.48, 1.48, 9.25], [2.96, 14.79, 9.27], [2.96, 2.96, 11.35], [1.48, 1.48, 11.36], [1.48, 1.48, 13.45], [0.0, 2.96, 13.45], [0.0, 0.0, 15.54], [1.48, 1.48, 15.54], [1.48, 1.48, 17.63], [2.96, 0.0, 17.63], [0.0, 14.76, 19.73], [1.48, 1.5, 19.74], [1.48, 1.43, 21.81], [0.0, 14.76, 21.81], [0.0, 14.79, 23.94], [1.48, 1.42, 23.78], [2.96, 2.96, 7.16], [1.48, 4.44, 7.15], [1.48, 4.44, 9.25], [2.96, 2.96, 9.27], [2.96, 5.92, 11.35], [1.48, 4.44, 11.36], [1.48, 4.44, 13.45], [2.96, 5.92, 13.45], [0.0, 2.96, 15.54], [1.48, 4.44, 15.54], [1.48, 4.44, 17.63], [2.96, 2.96, 17.63], [0.0, 2.95, 19.73], [1.48, 4.45, 19.75], [1.48, 4.43, 21.8], [0.0, 3.01, 21.88], [0.0, 2.71, 23.96], [1.48, 4.05, 24.58], [2.96, 5.92, 7.16], [1.48, 7.4, 7.15], [1.48, 7.4, 9.25], [2.96, 5.92, 9.27], [2.96, 8.88, 11.35], [1.48, 7.4, 11.36], [1.48, 7.4, 13.45], [0.0, 8.88, 13.45], [2.96, 5.92, 15.54], [1.48, 7.4, 15.54], [1.48, 7.4, 17.63], [2.96, 5.92, 17.63], [0.0, 5.93, 19.73], [1.48, 7.36, 19.76], [1.48, 7.44, 21.88], [0.0, 5.85, 22.0], [0.0, 6.2, 24.13], [1.48, 7.47, 23.92], [2.96, 8.88, 7.16], [1.48, 10.36, 7.15], [1.48, 10.36, 9.25], [2.96, 8.88, 9.27], [2.96, 11.84, 11.35], [1.48, 10.36, 11.36], [1.48, 10.36, 13.45], [0.0, 11.84, 13.45], [0.0, 8.88, 15.54], [1.48, 10.36, 15.54], [1.48, 10.36, 17.63], [2.96, 8.88, 17.63], [-0.0, 8.9, 19.75], [1.48, 10.36, 19.72], [1.48, 10.43, 21.84], [0.0, 8.88, 21.8], [-0.0, 9.02, 23.89], [1.48, 10.44, 23.83], [2.96, 11.84, 7.16], [1.48, 13.32, 7.15], [1.48, 13.32, 9.25], [2.96, 11.84, 9.27], [2.96, 14.8, 11.35], [1.48, 13.32, 11.36], [1.48, 13.32, 13.45], [0.0, 14.8, 13.45], [0.0, 11.84, 15.54], [1.48, 13.32, 15.54], [1.48, 13.32, 17.63], [2.96, 11.84, 17.63], [0.0, 11.85, 19.73], [1.48, 13.33, 19.7], [1.48, 13.28, 21.86], [0.0, 11.88, 21.79], [0.0, 11.82, 24.19], [1.48, 13.33, 24.13], [-0.0, 3.77, 37.43], [1.48, 4.17, 36.23], [-0.0, 0.45, 35.48], [1.48, 2.79, 34.92], [0.0, 1.7, 33.87], [1.48, 0.6, 32.9], [-0.0, 3.11, 32.5], [1.48, 4.14, 31.46], [0.0, 0.37, 30.47], [1.48, 2.83, 29.89], [0.0, 1.68, 28.96], [1.48, 0.71, 28.02], [0.0, 3.2, 27.3], [1.48, 4.41, 26.51], [0.0, 0.18, 25.92], [-0.0, 13.63, 37.43], [1.48, 14.03, 36.23], [-0.0, 10.31, 35.48], [1.48, 12.66, 34.92], [0.0, 11.56, 33.87], [1.48, 10.46, 32.9], [-0.0, 12.98, 32.5], [1.48, 14.0, 31.46], [0.0, 9.89, 30.6], [1.48, 12.78, 29.89], [0.0, 12.31, 28.45], [1.48, 10.8, 28.12], [0.0, 12.34, 26.35], [1.48, 13.85, 26.56], [0.0, 9.34, 25.85], [-0.0, 8.7, 37.43], [1.48, 9.1, 36.23], [-0.0, 5.38, 35.48], [1.48, 7.72, 34.92], [0.0, 6.63, 33.87], [1.48, 5.53, 32.9], [-0.0, 8.05, 32.5], [1.48, 9.07, 31.46], [0.0, 5.18, 30.54], [1.48, 7.52, 30.21], [0.0, 6.54, 29.17], [1.48, 5.54, 28.2], [0.0, 8.14, 27.97], [1.48, 9.24, 27.11], [0.0, 5.69, 26.05]], "largest_force_eV_per_A": 0.021}, "notes_on_the_results": {"warnings": ["The joined cell has rearranged, moving an atom of O in TaO₂ by 1.5 Å, and another search could end elsewhere."]}, "run_times": ["structure search with the learned potential PET-MAD and D3 (135 atoms): 133 s on 16 vCPUs (Intel Xeon).", "r²SCAN+rVV10 potentials and edges of a bulk crystal in our DFT code (2 atoms): 6 s on 16 vCPUs (Intel Xeon).", "HSE06 band edges of a bulk crystal in our DFT code (2 atoms): 4 s on 16 vCPUs (AMD EPYC).", "r²SCAN+rVV10 relaxation of a slab in our DFT code, 4 runs (45 to 135 atoms): 59 to 1,850 s each on 16 vCPUs (AMD EPYC).", "r²SCAN+rVV10 single point of a slab in our DFT code, 3 runs (45 to 135 atoms): 35 to 196 s each on 16 vCPUs (AMD EPYC)."]}